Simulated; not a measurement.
{"property": "ideal shear strength", "host": "NbN", "host_structure": "rock-salt", "load": "shear on (1 1 1) along [1 1 -2]", "series": ["Ideal strengths of rock-salt NbN", "The ideal strength of rock-salt crystals in shear on (1 1 1) along [1 1 -2]"], "definition": "The crystal's (1 1 1) planes, whose normal is z, are sheared evenly towards [1 1 -2], which is x, with its atoms and the other five stresses relaxed. The ideal strength is the first peak of the true stress against the engineering strain, along a path that keeps the cell's periodicity and the symmetry that the load leaves. It is an upper bound for a crystal with no defects, and real ones usually fail far below it.", "method": "r²SCAN, PBEsol and RPBE each relaxed the crystal and followed its own path, in VASP 6.6.1 (a patched build), in a cell of 2 atoms with 6,859 k-points and Methfessel–Paxton smearing of 0.2 eV. All values are from plane waves to 600 eV and the PAW datasets Nb_sv_GW and N_GW_new. Stresses were corrected for the basis's Pulay stress. An optimiser of ours relaxed whatever the load's symmetry leaves free, until what was left should change the stress by about 1% or 0.02 GPa, though a point, even the peak, can be some 6% high where the crystal is about to give way. The highest point was then nudged, within that symmetry, and relaxed again more tightly. A fall of under 2% or 0.12 GPa isn't counted as a peak. The peak is the highest calculated point, so its strain can be off by half a step, and its stress can be about 2% low. The runs had no spin, and at the highest stress a start from parallel moments found no lower state. There is no spin–orbit coupling, zero-point motion or temperature.", "known_errors": "On the cases calculated so far, the main method missed its check against published measurements, most of them taken from abstracts or at second hand: a crystal's lowest limit in shear differed from the stress at an indenter's first pop-in by 38% (1.9 GPa) at the median of 22 crystals, and was the higher in 12, and the order was right in 83% of the pairs whose measurements differ by over 30%. In a sample of cases, a finer k-mesh with less smearing moved most peaks by under 1%, but several metals' by up to 7%. Where a curve pauses, the mesh can also decide whether that pause counts as the first peak, and so change the value severalfold. Single points in a second code, our DFT code, on the same structures gave most peak stresses within 2%, and all over 1 GPa within 6%. A metal's first slope is less certain than its peak. ", "doubts": ["Some of these results are doubtful; see the notes after them."], "peak_stress_GPa": {"r2SCAN": 10.7, "PBEsol": 12.7, "RPBE": 10.7}, "agreement": "The methods span 2 GPa, or 18% of their mean size.", "strain_at_the_peak_percent": {"r2SCAN": 9.4, "PBEsol": 10.5, "RPBE": 10.5}, "how_the_path_ends": {"r2SCAN, PBEsol and RPBE": "The stress passes through a smooth peak."}, "earlier_instability": "Whether a distortion that the path forbids sets in earlier wasn't tested.", "peak_stress_over_modulus_under_this_load_r2SCAN": 0.08, "unstrained_crystal": {"space_group": "Fm-3m (225)", "conventional_cell_to_which_the_indices_refer": {"r2SCAN": {"a_ang": 4.411}, "PBEsol": {"a_ang": 4.381}, "RPBE": {"a_ang": 4.442}}, "modulus_under_this_load_from_the_elastic_constants_r2SCAN_GPa": 133, "the_same_from_a_parabola_through_the_path's_first_three_points_r2SCAN_GPa": 129, "structure_r2SCAN": {"cell_ang": [[-0.9, 1.56, 2.547], [-0.9, -1.56, 2.547], [1.801, 0.0, 2.547]], "atoms_ang": ["Nb 0.000 0.000 0.000", "N 0.000 0.000 3.820"]}}, "path_r2SCAN": {"columns": ["strain_percent", "stress_GPa", "energy_meV_per_atom", "volume_change_percent", "strain_along_z_percent", "the_Nb–N_bond_that_stretches_most_ang"], "rows": ["0.0 | 0.0 | 0.0 | 0.0 | 0.0 | 2.206", "1.4 | 1.87 | 0.9 | 0.0 | 0.0 | 2.209", "3.5 | 4.9 | 5.5 | 0.0 | 0.1 | 2.216", "7.0 | 9.05 | 22.0 | 0.2 | 0.7 | 2.229", "8.8 | 10.6 | 33.3 | 0.3 | 1.2 | 2.237", "9.4 | 10.7 | 37.7 | 0.3 | 1.5 | 2.24", "10.5 | 10.3 | 45.3 | 0.4 | 2.1 | 2.244"]}, "path_PBEsol_strain_percent_and_stress_GPa": "0.0 0.0; 1.4 2.02; 3.5 5.32; 7.0 10.1; 8.8 12.1; 9.6 12.6; 10.5 12.7; 11.4 12.6; 12.2 11.9; 14.0 12.2", "path_RPBE_strain_percent_and_stress_GPa": "0.0 0.0; 1.4 1.77; 3.5 4.62; 7.0 8.62; 8.8 10.2; 9.6 10.6; 10.5 10.7; 11.4 10.5; 12.2 9.45; 14.0 9.89", "at_the_highest_stress_r2SCAN": {"space_group": "C2/m (12)", "stresses_xx_yy_zz_yz_xz_xy_GPa_tension_positive": [-0.02, 0.0, -0.01, 0.0, 10.7, 0.0], "bonds_in_the_cell_with_their_lengths_unstrained_and_here_ang": ["4 Nb–N: 2.21 to 2.24", "2 Nb–N: 2.21 to 2.16"], "structure": {"cell_ang": [[-0.685, 1.503, 2.584], [-0.685, -1.503, 2.584], [2.087, 0.0, 2.584]], "atoms_ang": ["Nb 0.000 0.000 0.000", "N 0.358 0.000 3.877"]}}, "notes_on_the_results": {"doubts": ["In r²SCAN this structure is unstable, or nearly so, even with no load: its lowest phonon is 10.63i THz at q = (1, 0, 0), and its stiffness's least eigenvalue 65 GPa. So the values are those of a crystal that may distort only as far as its cell and symmetry allow."]}, "run_times": ["r²SCAN relaxation of the crystal, in VASP (2 atoms): 236 s on 16 vCPUs (AMD EPYC).", "r²SCAN relaxations along the path, in VASP (2 atoms): 1,400 s on 16 vCPUs (AMD EPYC).", "r²SCAN single point at the peak, and a trial of moments, in VASP (2 atoms): 425 s on 16 vCPUs (Intel Xeon).", "r²SCAN phonons and stiffness of the unstrained crystal, in VASP (32 atoms): 1,717 s on 32 vCPUs (AMD EPYC).", "PBEsol relaxation of the crystal, in VASP (2 atoms): 28 s on 16 vCPUs (Intel Xeon).", "PBEsol relaxations along the path, in VASP (2 atoms): 823 s on 16 vCPUs (Intel Xeon).", "RPBE relaxation of the crystal, in VASP (2 atoms): 28 s on 16 vCPUs (AMD EPYC).", "RPBE relaxations along the path, in VASP (2 atoms): 953 s on 16 vCPUs (AMD EPYC)."]}